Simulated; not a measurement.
{"material": "P4₂/nmc ZrO₂(100) on P-3m1 ThCu₂P₂(0001)", "family": "junctions of semiconductors and insulators", "design": {"substrate": "ThCu2P2", "film": "ZrO2 P4_2/nmc", "fit": 1}, "method": "One abrupt interface between two stoichiometric slabs in vacuum, at 0 K, with the film strained to the substrate. Indices are on the axes of each space group's standard setting. Each crystal was relaxed beforehand in r²SCAN+rVV10 in VASP. The learned potential PET-MAD ranked its faces and endings, and with D3 chose the arrangement, and but for magnetic metals and some other magnets set the film's thinning and inner displacements and each slab's far face, which DFT holds as they are. r²SCAN+rVV10 in our DFT code (PAW, 480 eV, dipole correction) relaxed up to 6 Å on each side of the interface, and the same atoms of each slab alone, for up to three pairs of endings. The values are those of the pair with the highest work of separation less the cost of its two cuts, which is the potential's less what the bare slabs gain in DFT. Band edges are those of the unstrained bulk crystals in HSE06, plus any spin–orbit shift from r²SCAN in VASP, lined up by the atoms' potentials in each slab's middle, and followed to the interface along any field there.", "check_against_measurements": {"summary": "The valence offsets were compared with published measurements on 103 pairs, whatever face was measured, and the conduction offsets on 40, many of them derived from measured gaps. They were 0.91 and 0.93 eV off (root mean square). Half of the valence offsets were within 0.38 eV, but 19 missed by over 1 eV, and the worst by 3.9 eV. Sorted afterwards, those with a face that is said to be made neutral by a partly filled plane, or with a warning of a field, did no better than predicting no change, and those with a gap of over 6 eV were about 1.2 eV off. The work and the dipole are unchecked. About a fifth of the library was added after this comparison: most of its magnets, ordered alloys and semimetals, every crystal of over 24 atoms, and those with Pr, Nd or a noble gas.", "properties": {"valence offset": {"bar": "missed, with a mean error in a change of 0.92 eV, against a bar of 0.35 and 1.76 for predicting no change", "least_change_taken_as_resolved": "0.95 eV"}, "conduction offset": {"bar": "missed, with a mean error in a change of 0.70 eV, against a bar of 0.35 and 1.42 for predicting no change", "least_change_taken_as_resolved": "0.95 eV"}}}, "warnings": ["Nothing tests how far the two crystals would react in time, or whether this interface could be grown. Other faces, endings or oxygen contents can give very different values."], "substrate": {"formula": "ThCu2P2", "space_group": "P-3m1", "lattice_lengths_A": [3.998, 3.998, 6.475], "face": "(0001)", "cells_in_the_ending": 1, "outer_planes_before_relaxing": "Cu, P at 0.6 Å, Th at 2.4 Å", "on_the_relaxed_bare_face": "each element's outermost atom lies at a depth of 0.0 Å for Cu, 0.3 Å for P and 2.1 Å for Th", "hse06_gap_eV": 0.35, "r2scan_rvv10_gap_without_spin_orbit_coupling_eV": 0.2, "spin_orbit_coupling_included": true, "bare_ionisation_energy_eV": 4.84, "bare_electron_affinity_eV": 4.49}, "film": {"formula": "ZrO2", "space_group": "P4_2/nmc", "lattice_lengths_A": [3.596, 3.596, 5.201], "face": "(100)", "cells_in_the_ending": 1, "outer_planes_before_relaxing": "ZrO₂, ZrO₂ at 1.8 Å", "on_the_relaxed_bare_face": "each element's outermost atom lies at a depth of 0.0 Å for O and 0.3 Å for Zr", "note": "The lattice lengths are the unstrained crystal's, and the bare levels the strained film's.", "hse06_gap_eV": 5.69, "r2scan_rvv10_gap_without_spin_orbit_coupling_eV": 4.58, "spin_orbit_coupling_included": true, "bare_ionisation_energy_eV": 7.02, "bare_electron_affinity_eV": 1.33}, "fit": "4 cells of ZrO₂(100) on 5 of ThCu₂P₂(0001), with [010] along [1-100], in 69.2 Å² and 232 atoms; the film is strained by −3.7% and −3.9% in the plane and +3.0% along its normal", "values": {"valence_offset_eV": -3.14, "conduction_offset_eV": 2.21, "work_of_separation_J_per_m2": 1.18, "shortest_distance_across_A": 2.04, "interface_dipole_eV": -0.96, "alignment": "straddling (type I), with the lower conduction edge in ThCu₂P₂ and the higher valence edge in ThCu₂P₂"}, "standard_errors": {}, "definitions": {"valence_offset_eV": "The film's valence edge less the substrate's.", "conduction_offset_eV": "The film's conduction edge less the substrate's.", "work_of_separation_J_per_m2": "The energy to part the interface into two relaxed slabs, with the film still strained.", "shortest_distance_across_A": "The shortest distance between an atom of the substrate and one of the film.", "interface_dipole_eV": "How far joining raises the film's levels against the substrate's, from where a common vacuum level puts them."}, "search": ["the learned potential PET-MAD, with D3's dispersion, relaxed 32 placings, and has a work of separation of 1.34 J/m² for this one", "ThCu₂P₂ ends, before relaxing and in one cell of its face, in Cu, P at 0.6 Å, Th at 2.4 Å", "ZrO₂ ends, before relaxing and in one cell of its face, in ZrO₂, ZrO₂ at 1.8 Å"], "other_endings": [], "bonding": "shortest distance across 2.04 Å (O–Cu, the film's atom first); contacts within 1.17 times their covalent radii and 0.7 Å of both atoms' shortest: O–Cu 5.8 per nm² at 2.04–2.17 Å, Zr–P 4.3 per nm² at 2.89–3.05 Å, Zr–Cu 2.9 per nm² at 2.97–3.22 Å", "structure": {"cell_A": [[0.0, 6.924, 0.0], [-9.995, -3.462, 0.0], [0.0, 0.0, 57.6]], "symbols": "Cu P Th P Cu Cu P Th P Cu Cu P Th P Cu Cu P Th P Cu Cu P Th P Cu Cu P Th P Cu Cu P Th P Cu Cu P Th P Cu Cu P Th P Cu Cu P Th P Cu Cu P Th P Cu Cu P Th P Cu Cu P Th P Cu Cu P Th P Cu Cu P Th P Cu Cu P Th P Cu Cu P Th P Cu Cu P Th P Cu Cu P Th P Cu Cu P Th P Cu Zr O O Zr O O Zr O O Zr O O Zr O O Zr O O Zr O O Zr O O Zr O O Zr O O Zr O O Zr O O Zr O O Zr O O Zr O O Zr O O Zr O O Zr O O Zr O O Zr O O Zr O O Zr O O Zr O O Zr O O Zr O O Zr O O Zr O O Zr O O Zr O O Zr O O Zr O O Zr O O Zr O O Zr O O Zr O O Zr O O Zr O O Zr O O Zr O O Zr O O Zr O O Zr O O Zr O O Zr O O", "substrate_atoms": 100, "positions_from_the_learned_potential_A": [[-6.0, 1.15, 6.56], [-8.0, 2.31, 6.78], [-8.0, -0.0, 8.57], [-6.0, 1.15, 10.3], [-8.0, 2.31, 10.94], [-6.0, 1.15, 12.7], [-8.0, 2.31, 13.31], [-8.0, 0.0, 15.05], [-6.0, 1.15, 16.8], [-8.0, 2.31, 17.41], [-6.0, 1.15, 19.17], [-8.0, 2.31, 19.79], [-8.0, 0.0, 21.53], [-6.0, 1.15, 23.27], [-8.0, 2.31, 23.89], [-5.99, 1.45, 25.67], [-8.0, 2.58, 26.27], [-8.03, 0.27, 28.0], [-5.99, 1.38, 29.7], [-7.99, 2.59, 30.29], [-2.0, 1.15, 6.56], [-4.0, 2.31, 6.78], [-4.0, -0.0, 8.57], [-2.0, 1.15, 10.3], [-4.0, 2.31, 10.94], [-2.0, 1.15, 12.7], [-4.0, 2.31, 13.31], [-4.0, 0.0, 15.05], [-2.0, 1.15, 16.8], [-4.0, 2.31, 17.41], [-2.0, 1.15, 19.17], [-4.0, 2.31, 19.79], [-4.0, 0.0, 21.53], [-2.0, 1.15, 23.27], [-4.0, 2.31, 23.89], [-1.99, 1.45, 25.67], [-3.99, 2.59, 26.27], [-3.97, 0.27, 27.98], [-1.98, 1.44, 29.75], [-4.04, 2.61, 30.38], [-4.0, 4.61, 6.56], [-6.0, -1.15, 6.78], [-6.0, 3.46, 8.57], [-4.0, 4.62, 10.3], [-6.0, -1.15, 10.94], [-4.0, 4.62, 12.7], [-6.0, -1.15, 13.31], [-6.0, 3.46, 15.05], [-4.0, 4.62, 16.8], [-6.0, -1.15, 17.41], [-4.0, 4.62, 19.17], [-6.0, -1.15, 19.79], [-6.0, 3.46, 21.53], [-4.0, 4.62, 23.27], [-6.0, -1.15, 23.89], [-3.99, 4.91, 25.67], [-6.0, -0.88, 26.29], [-5.99, 3.7, 27.99], [-4.02, 4.86, 29.67], [-5.97, -0.89, 29.99], [-8.0, -2.31, 6.56], [-0.0, 2.31, 6.78], [-0.0, -0.0, 8.57], [-8.0, -2.31, 10.3], [0.0, 2.31, 10.94], [-8.0, -2.31, 12.7], [0.0, 2.31, 13.31], [0.0, 0.0, 15.05], [-8.0, -2.31, 16.8], [0.0, 2.31, 17.41], [-8.0, -2.31, 19.17], [0.0, 2.31, 19.79], [0.0, 0.0, 21.53], [-8.0, -2.31, 23.27], [0.0, 2.31, 23.89], [-8.0, -2.01, 25.67], [-0.01, 2.58, 26.28], [-9.98, -3.2, 28.04], [-7.96, -2.05, 29.7], [-9.9, -0.86, 30.25], [-0.0, 4.61, 6.56], [-2.0, 5.77, 6.78], [-2.0, 3.46, 8.57], [-0.0, 4.62, 10.3], [-2.0, 5.77, 10.94], [0.0, 4.62, 12.7], [-2.0, 5.77, 13.31], [-2.0, 3.46, 15.05], [0.0, 4.62, 16.8], [-2.0, 5.77, 17.41], [0.0, 4.62, 19.17], [-2.0, 5.77, 19.79], [-2.0, 3.46, 21.53], [0.0, 4.62, 23.27], [-2.0, 5.77, 23.89], [-0.0, 4.91, 25.67], [-1.98, 6.04, 26.28], [-2.01, 3.72, 28.04], [-0.02, 4.9, 29.77], [-2.1, 6.07, 30.19], [-6.37, 1.04, 50.7], [-7.52, -0.69, 51.04], [-5.08, -0.69, 50.96], [-8.84, -0.69, 49.31], [-7.65, 1.04, 49.1], [-5.17, 1.04, 49.06], [-6.04, 1.04, 47.1], [-7.08, -0.69, 47.13], [-4.54, -0.69, 47.24], [-8.53, -0.69, 45.35], [-7.43, 1.04, 45.35], [-4.97, 1.04, 45.35], [-5.99, 1.04, 43.5], [-7.09, -0.69, 43.5], [-4.55, -0.69, 43.5], [-8.53, -0.69, 41.65], [-7.43, 1.04, 41.65], [-4.97, 1.04, 41.65], [-5.99, 1.04, 39.79], [-7.09, -0.69, 39.79], [-4.55, -0.69, 39.8], [-8.53, -0.69, 37.94], [-7.43, 1.04, 37.94], [-4.97, 1.04, 37.94], [-6.02, 1.05, 36.15], [-7.12, -0.69, 36.01], [-4.57, -0.69, 36.06], [-8.58, -0.7, 34.15], [-7.44, 1.1, 34.22], [-4.97, 1.1, 34.26], [-6.14, 1.05, 32.56], [-7.3, -0.68, 32.44], [-4.86, -0.69, 32.41], [-1.37, 1.04, 50.7], [-2.53, -0.69, 51.04], [-0.09, 6.24, 50.96], [-3.84, -0.69, 49.31], [-2.66, 1.04, 49.1], [-0.18, 1.04, 49.06], [-1.04, 1.04, 47.1], [-2.08, -0.69, 47.13], [-9.54, 2.78, 47.24], [-3.53, -0.69, 45.35], [-2.43, 1.04, 45.35], [-9.97, -2.42, 45.35], [-1.0, 1.04, 43.5], [-2.09, -0.69, 43.5], [-9.55, 2.77, 43.5], [-3.53, -0.69, 41.65], [-2.43, 1.04, 41.65], [-9.97, -2.42, 41.65], [-1.0, 1.04, 39.79], [-2.09, -0.69, 39.79], [-9.55, 2.77, 39.8], [-3.53, -0.69, 37.94], [-2.43, 1.04, 37.94], [-9.97, -2.42, 37.94], [-1.02, 1.04, 36.16], [-2.1, -0.68, 36.19], [-9.58, 2.76, 36.06], [-3.69, -0.7, 34.08], [-2.45, 0.95, 34.2], [-9.97, -2.32, 34.3], [-1.15, 1.03, 32.58], [-2.3, -0.74, 32.22], [-9.85, 2.82, 32.54], [-6.37, 4.51, 50.7], [-7.52, 2.77, 51.04], [-5.08, 2.78, 50.96], [-8.84, 2.77, 49.31], [-7.65, -2.42, 49.1], [-5.17, 4.51, 49.06], [-6.04, 4.5, 47.1], [-7.08, 2.77, 47.13], [-4.54, 2.78, 47.24], [-8.53, 2.77, 45.35], [-7.43, -2.42, 45.35], [-4.97, 4.51, 45.35], [-5.99, 4.5, 43.5], [-7.09, 2.77, 43.5], [-4.55, 2.77, 43.5], [-8.53, 2.77, 41.65], [-7.43, -2.42, 41.65], [-4.97, 4.51, 41.65], [-5.99, 4.5, 39.79], [-7.09, 2.77, 39.79], [-4.55, 2.77, 39.8], [-8.53, 2.77, 37.94], [-7.43, -2.42, 37.94], [-4.97, 4.51, 37.94], [-6.01, 4.49, 36.16], [-7.12, 2.78, 36.14], [-4.58, 2.78, 36.12], [-8.65, 2.78, 34.16], [-7.44, -2.48, 34.21], [-4.98, 4.44, 34.25], [-6.15, 4.48, 32.56], [-7.34, 2.76, 32.25], [-4.8, 2.78, 32.32], [-1.37, 4.51, 50.7], [-2.53, 2.77, 51.04], [-0.09, 2.78, 50.96], [-3.84, 2.77, 49.31], [-2.66, 4.51, 49.1], [-0.18, 4.51, 49.06], [-1.04, 4.5, 47.1], [-2.08, 2.77, 47.13], [-9.54, -0.69, 47.24], [-3.53, 2.77, 45.35], [-2.43, 4.51, 45.35], [-9.97, 1.04, 45.35], [-1.0, 4.5, 43.5], [-2.09, 2.77, 43.5], [-9.55, -0.69, 43.5], [-3.53, 2.77, 41.65], [-2.43, 4.51, 41.65], [-9.97, 1.04, 41.65], [-1.0, 4.5, 39.79], [-2.09, 2.77, 39.79], [-9.55, -0.69, 39.8], [-3.53, 2.77, 37.94], [-2.43, 4.51, 37.94], [-9.97, 1.04, 37.94], [-1.03, 4.5, 36.16], [-2.14, 2.76, 36.01], [-9.57, -0.67, 36.14], [-3.58, 2.78, 34.16], [-2.44, 4.59, 34.25], [-9.96, 0.95, 34.27], [-1.11, 4.49, 32.58], [-2.31, 2.81, 32.49], [-9.83, -0.74, 32.3]], "relaxed_positions_A": [[-6.0, 1.15, 6.56], [-8.0, 2.31, 6.78], [-8.0, -0.0, 8.57], [-6.0, 1.15, 10.3], [-8.0, 2.31, 10.94], [-6.0, 1.15, 12.7], [-8.0, 2.31, 13.31], [-8.0, 0.0, 15.05], [-6.0, 1.15, 16.8], [-8.0, 2.31, 17.41], [-6.0, 1.15, 19.17], [-8.0, 2.31, 19.79], [-8.0, 0.0, 21.53], [-6.0, 1.15, 23.27], [-8.0, 2.31, 23.89], [-6.0, 1.4, 25.64], [-8.01, 2.55, 26.24], [-8.03, 0.24, 27.98], [-6.0, 1.36, 29.71], [-8.0, 2.56, 30.29], [-2.0, 1.15, 6.56], [-4.0, 2.31, 6.78], [-4.0, -0.0, 8.57], [-2.0, 1.15, 10.3], [-4.0, 2.31, 10.94], [-2.0, 1.15, 12.7], [-4.0, 2.31, 13.31], [-4.0, 0.0, 15.05], [-2.0, 1.15, 16.8], [-4.0, 2.31, 17.41], [-2.0, 1.15, 19.17], [-4.0, 2.31, 19.79], [-4.0, 0.0, 21.53], [-2.0, 1.15, 23.27], [-4.0, 2.31, 23.89], [-1.99, 1.4, 25.64], [-3.99, 2.55, 26.24], [-3.97, 0.24, 27.97], [-1.98, 1.41, 29.78], [-4.04, 2.57, 30.34], [-4.0, 4.61, 6.56], [-6.0, -1.15, 6.78], [-6.0, 3.46, 8.57], [-4.0, 4.62, 10.3], [-6.0, -1.15, 10.94], [-4.0, 4.62, 12.7], [-6.0, -1.15, 13.31], [-6.0, 3.46, 15.05], [-4.0, 4.62, 16.8], [-6.0, -1.15, 17.41], [-4.0, 4.62, 19.17], [-6.0, -1.15, 19.79], [-6.0, 3.46, 21.53], [-4.0, 4.62, 23.27], [-6.0, -1.15, 23.89], [-3.99, 4.87, 25.63], [-6.0, -0.91, 26.25], [-6.0, 3.68, 27.96], [-4.01, 4.83, 29.68], [-5.97, -0.92, 30.05], [-8.0, -2.31, 6.56], [-0.0, 2.31, 6.78], [-0.0, -0.0, 8.57], [-8.0, -2.31, 10.3], [0.0, 2.31, 10.94], [-8.0, -2.31, 12.7], [0.0, 2.31, 13.31], [0.0, 0.0, 15.05], [-8.0, -2.31, 16.8], [0.0, 2.31, 17.41], [-8.0, -2.31, 19.17], [0.0, 2.31, 19.79], [0.0, 0.0, 21.53], [-8.0, -2.31, 23.27], [0.0, 2.31, 23.89], [-8.0, -2.06, 25.64], [-0.01, 2.54, 26.25], [-9.98, -3.23, 28.02], [-7.96, -2.08, 29.72], [-9.88, -0.89, 30.29], [-0.0, 4.61, 6.56], [-2.0, 5.77, 6.78], [-2.0, 3.46, 8.57], [-0.0, 4.62, 10.3], [-2.0, 5.77, 10.94], [0.0, 4.62, 12.7], [-2.0, 5.77, 13.31], [-2.0, 3.46, 15.05], [0.0, 4.62, 16.8], [-2.0, 5.77, 17.41], [0.0, 4.62, 19.17], [-2.0, 5.77, 19.79], [-2.0, 3.46, 21.53], [0.0, 4.62, 23.27], [-2.0, 5.77, 23.89], [-0.0, 4.86, 25.64], [-1.98, 6.01, 26.25], [-2.0, 3.7, 28.02], [-0.03, 4.87, 29.79], [-2.11, 6.03, 30.23], [-6.37, 1.03, 50.75], [-7.52, -0.7, 51.09], [-5.08, -0.7, 51.01], [-8.84, -0.7, 49.36], [-7.65, 1.03, 49.15], [-5.17, 1.03, 49.11], [-6.03, 1.03, 47.15], [-7.07, -0.7, 47.18], [-4.54, -0.7, 47.29], [-8.52, -0.7, 45.4], [-7.43, 1.03, 45.4], [-4.97, 1.03, 45.4], [-5.99, 1.03, 43.55], [-7.09, -0.7, 43.55], [-4.55, -0.7, 43.55], [-8.52, -0.7, 41.7], [-7.43, 1.03, 41.7], [-4.97, 1.03, 41.7], [-5.99, 1.03, 39.84], [-7.09, -0.7, 39.84], [-4.55, -0.7, 39.84], [-8.52, -0.7, 37.99], [-7.43, 1.03, 37.99], [-4.97, 1.03, 37.99], [-6.01, 1.04, 36.17], [-7.1, -0.7, 36.07], [-4.55, -0.7, 36.1], [-8.58, -0.71, 34.17], [-7.44, 1.1, 34.28], [-4.97, 1.08, 34.28], [-6.15, 1.05, 32.58], [-7.32, -0.69, 32.48], [-4.88, -0.71, 32.4], [-1.37, 1.03, 50.75], [-2.52, -0.7, 51.09], [-0.08, 6.23, 51.01], [-3.84, -0.7, 49.36], [-2.65, 1.03, 49.15], [-0.17, 1.03, 49.11], [-1.04, 1.03, 47.15], [-2.08, -0.7, 47.18], [-9.54, 2.77, 47.29], [-3.52, -0.7, 45.4], [-2.43, 1.03, 45.4], [-9.97, -2.43, 45.4], [-0.99, 1.03, 43.55], [-2.09, -0.7, 43.55], [-9.54, 2.76, 43.55], [-3.52, -0.7, 41.7], [-2.43, 1.03, 41.7], [-9.97, -2.43, 41.7], [-0.99, 1.03, 39.84], [-2.09, -0.7, 39.84], [-9.54, 2.76, 39.84], [-3.52, -0.7, 37.99], [-2.43, 1.03, 37.99], [-9.97, -2.43, 37.99], [-1.01, 1.03, 36.19], [-2.07, -0.69, 36.26], [-9.56, 2.75, 36.1], [-3.7, -0.71, 34.07], [-2.45, 0.94, 34.26], [-9.97, -2.33, 34.33], [-1.16, 1.02, 32.61], [-2.33, -0.75, 32.26], [-9.87, 2.8, 32.57], [-6.37, 4.5, 50.75], [-7.52, 2.76, 51.09], [-5.08, 2.77, 51.01], [-8.84, 2.76, 49.36], [-7.65, -2.43, 49.15], [-5.17, 4.5, 49.11], [-6.03, 4.5, 47.15], [-7.07, 2.76, 47.18], [-4.54, 2.77, 47.29], [-8.52, 2.76, 45.4], [-7.43, -2.43, 45.4], [-4.97, 4.5, 45.4], [-5.99, 4.49, 43.55], [-7.09, 2.76, 43.55], [-4.55, 2.76, 43.55], [-8.52, 2.76, 41.7], [-7.43, -2.43, 41.7], [-4.97, 4.5, 41.7], [-5.99, 4.49, 39.84], [-7.09, 2.76, 39.84], [-4.55, 2.76, 39.84], [-8.52, 2.76, 37.99], [-7.43, -2.43, 37.99], [-4.97, 4.5, 37.99], [-6.0, 4.49, 36.19], [-7.1, 2.77, 36.2], [-4.56, 2.77, 36.15], [-8.66, 2.77, 34.18], [-7.43, -2.5, 34.25], [-4.98, 4.45, 34.27], [-6.17, 4.46, 32.58], [-7.37, 2.75, 32.29], [-4.82, 2.77, 32.36], [-1.37, 4.5, 50.75], [-2.52, 2.76, 51.09], [-0.08, 2.77, 51.01], [-3.84, 2.76, 49.36], [-2.65, 4.5, 49.15], [-0.17, 4.5, 49.11], [-1.04, 4.5, 47.15], [-2.08, 2.76, 47.18], [-9.54, -0.7, 47.29], [-3.52, 2.76, 45.4], [-2.43, 4.5, 45.4], [-9.97, 1.03, 45.4], [-0.99, 4.49, 43.55], [-2.09, 2.76, 43.55], [-9.54, -0.7, 43.55], [-3.52, 2.76, 41.7], [-2.43, 4.5, 41.7], [-9.97, 1.03, 41.7], [-0.99, 4.49, 39.84], [-2.09, 2.76, 39.84], [-9.54, -0.7, 39.84], [-3.52, 2.76, 37.99], [-2.43, 4.5, 37.99], [-9.97, 1.03, 37.99], [-1.02, 4.49, 36.19], [-2.12, 2.76, 36.07], [-9.55, -0.68, 36.18], [-3.59, 2.77, 34.19], [-2.44, 4.59, 34.3], [-9.96, 0.93, 34.29], [-1.12, 4.47, 32.61], [-2.32, 2.8, 32.54], [-9.84, -0.75, 32.33]], "largest_force_eV_per_A": 0.012}, "notes_on_the_results": {"warnings": ["In the slab of ZrO₂, the elements' potentials have shifted from the bulk's by amounts that differ by 0.30 eV, and their mean places its edges."]}, "run_times": ["structure search with the learned potential PET-MAD and D3 (232 atoms): 517 s on 16 vCPUs (AMD EPYC).", "r²SCAN+rVV10 potentials and edges of a bulk crystal in our DFT code, 2 runs (5 to 6 atoms): 4 to 8 s each on 16 vCPUs (AMD EPYC).", "HSE06 band edges of a bulk crystal in our DFT code, 2 runs (5 to 6 atoms): 6 to 13 s each on 16 vCPUs (AMD EPYC, Intel Xeon).", "r²SCAN+rVV10 relaxation of a slab in our DFT code, 3 runs (100 to 232 atoms): 214 to 1,932 s each on 16 vCPUs (AMD EPYC).", "r²SCAN+rVV10 single point of a slab in our DFT code, 3 runs (100 to 232 atoms): 77 to 345 s each on 16 vCPUs (AMD EPYC)."]}